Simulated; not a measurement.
{"formula": "NaZr2V3O12", "space_group": "R-3c", "property": "band gap", "method": {"name": "HSE06, without phonons or spin–orbit coupling, but for the values that name the coupling", "program": "dft"}, "notes": ["HSE06's band edges were sought on its k-mesh, at points where the ground state's bands lie at or near their edges, and where its own levels pointed to a narrower gap. So a place that symmetry doesn't fix is usually taken from those bands, and is only rough.", "Coordinates of k are in the reciprocal axes of the conventional cell."], "values": {"band_gap_eV": 4.42, "gap_type": "indirect", "valence_top_at": "Γ", "conduction_bottom_at": "near k = (0.45, 0, 0.67)", "least_direct_gap_eV": 4.59, "least_direct_gap_at": "near k = (0.16, 0.01, 0.26)", "band_gap_with_spin_orbit_eV": 4.42}, "structure": {"cell": {"a": 9.334, "c": 23.15}, "sites": [["Na", "6b", 0, 0, 0], ["Zr", "12c", 0, 0, 0.141], ["V", "18e", 0.2901, 0, 0.25], ["O", "36f", 0.0049, 0.1873, 0.19], ["O", "36f", 0.0225, 0.1838, 0.9169]], "relaxed_in": "r²SCAN", "starting_structure": "a guess, made by putting other elements into another crystal's structure, and relaxing or resizing it with learned potentials"}, "ground_state": {"method": "r²SCAN", "program": "dft", "energy_above_hull_meV_per_atom": 0, "band_gap_eV": 3.32, "magnetic_order": "none"}, "notes_on_the_results": {"notes": ["Spin–orbit coupling doesn't change the gap in r²SCAN on this structure, and so is taken not to change HSE06's."], "on_the_method": {"known_error": "In our tests on 35 oxides of early transition metals to which it gave over 4 eV, HSE06's gap was always wider than the measured one, mostly an edge of absorption, by 1.0 eV on average."}}, "run_times": {"this_property": ["HSE06 single point with band energies (36 atoms, 2×2×2 k-mesh, bands at 2 k-points): 40 s on 16 vCPUs (Intel Xeon).", "r²SCAN+SOC single point with band energies (36 atoms, 16 k-points, with a search for the band edges over many further k-points): 29 s on 16 vCPUs (Intel Xeon).", "Together these used 18 vCPU-minutes.", "Of these, the runs added for a study of the band edges with spin–orbit coupling (methods run: r²SCAN+SOC) used 7.7 vCPU-minutes.", "A calculation may also rest on runs that weren't added for it."]}}